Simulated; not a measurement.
{"formula": "K2H4TeO6", "space_group": "C2/c", "property": "band gap", "method": {"name": "HSE06, without phonons or spin–orbit coupling, but for the values that name the coupling", "program": "dft", "known_error": "In our tests on crystals other than halides to which it gave 4 to 6 eV, HSE06 missed 14 measured band gaps by 0.4 eV on average, nearly always too narrow, and 28 edges of absorption by as much, either way."}, "notes": ["The change that spin–orbit coupling makes to the gap is from HSE06 made self-consistent with it."], "values": {"band_gap_eV": 4.87, "gap_type": "direct", "valence_top_at": "Γ", "conduction_bottom_at": "Γ", "least_direct_gap_eV": 4.87, "band_gap_with_spin_orbit_eV": 4.88, "least_direct_gap_with_spin_orbit_eV": 4.88}, "structure": {"cell": {"a": 6.507, "b": 11.28, "c": 9.004, "beta": 95.56}, "sites": [["K", "4e", 0, 0.1377, 0.25], ["K", "4e", 0, 0.8024, 0.25], ["H", "8f", 0.0469, 0.3665, 0.0261], ["H", "8f", 0.2252, 0.4533, 0.4792], ["Te", "4e", 0, 0.4798, 0.25], ["O", "8f", 0.1054, 0.3495, 0.1303], ["O", "8f", 0.1114, 0.4075, 0.6278], ["O", "8f", 0.2357, 0.0317, 0.6239]], "relaxed_in": "r²SCAN+rVV10", "starting_structure": "a guess, made by putting other elements into another crystal's structure, and relaxing or resizing it with learned potentials"}, "ground_state": {"method": "r²SCAN+rVV10", "program": "dft", "energy_above_hull_meV_per_atom": 0, "band_gap_eV": 3.64, "band_gap_with_spin_orbit_eV": 3.64, "magnetic_order": "none"}, "run_times": {"this_property": ["HSE06 single point with band energies, 2 runs (26 atoms): 15 s (12 k-points, bands at 1 k-point) and 19 s (18 k-points, bands at 4 k-points) on 16 vCPUs (Intel Xeon).", "HSE06+SOC single point with band energies (26 atoms, 12 k-points, bands at 1 k-point): 1.8 min on 16 vCPUs (Intel Xeon).", "Together these used 37 vCPU-minutes."]}}